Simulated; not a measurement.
{"title": "Ti dissolved in Ta₄N₅", "series": ["Guests in Ta₄N₅, between the sites", "Guests in Ta₄N₅, on the Ta site", "Ti in conducting nitrides, between the sites", "Ti in conducting nitrides, on a metal's site"], "method": "Plane-wave PAW DFT in our DFT code, in a neutral periodic cell of the ideal crystal, of fixed size, at 0 K, with no zero-point energy or spin–orbit coupling. The learned potential PET-MAD-S 1.6 proposed starting structures, and gives none of the values. r²SCAN relaxed them with quicker settings: a 2×2×2 k-mesh, a smearing of 0.2 eV, coarser grids, larger cores for a host's late metals, and plane waves that fade out around 390 eV. r²SCAN's energies are single points at those structures, on a 5×5×5 mesh (interpolated from a coarser one) with that cutoff at 510 eV and a search for lower electronic and magnetic states, and are extrapolated from a smearing of 0.1 eV to none. PBEsol, RPBE and optB86b-vdW gave single points on the coarse mesh, with spin only where r²SCAN has moments and with those structures stretched to each one's own lattice, and take r²SCAN's correction for the mesh. Tantalum has 13 valence electrons.", "definitions": "A solution energy is that of putting one guest atom in the crystal, and is positive where that costs energy. The guest comes from hexagonal close-packed Ti. A removed host atom goes to a reservoir at either of two limits. Each is where the host meets that pure element (body-centred cubic Ta; N₂ gas) or, if that comes first, where the other element's vacancies cost nothing. Each method has its own limits, which are named as in r²SCAN. These are outer bounds, which ignore antisites, the host's other compounds and any that the guest would form. A relaxation volume is by how much the defect would swell the crystal at a fixed shape (which the bulk modulus also assumes), from the cell's pressure. The strain energy is roughly what that swelling would take off the solution energy, and hasn't been taken off. A route's highest saddle includes the making of any vacancy, and so is its activation energy in equilibrium, along its easiest direction. Routes and sites that aren't listed aren't compared, and may be lower.", "known_errors": "These solution energies haven't been checked against measurements. Interstitials' barriers in compounds haven't been checked against measurements. In tests, a final mesh 1.6 times as dense moved 9 solution energies by 0.03 eV on average (0.9% of their size, and 0.06 eV at most). Cells of twice the size moved 15 solution energies by 0.05 eV on average (1.4% of their size, and 0.19 eV at most). VASP in our DFT code's place moved 9 solution energies by 0.01 eV on average (0.3% of their size, and 0.03 eV at most).", "host": {"name": "Ta₄N₅", "structure": "rock salt with ordered vacancies on a fifth of the metal sites", "space_group": "I4/m (87)", "r²SCAN lattice constants, Å": [6.864, 6.864, 4.267], "r²SCAN bulk modulus, GPa": 311, "supercell": "135 sites, at least 12.6 Å from their images", "formation energy, eV per atom": {"r²SCAN": -1.26, "PBEsol": -1.26, "RPBE": -0.89, "optB86b-vdW": -1.26}, "r²SCAN mean Bader charges, e": {"Ta": 2.19, "N": -1.75}, "r²SCAN chemical potentials, in eV from the pure elements'": {"Ta-rich": {"Ta": 0.0, "N": -2.27}, "N-rich (where Ta vacancies cost nothing)": {"Ta": -1.96, "N": -0.7}}}, "sites": {"on the Ta site": {"solution energy, eV": {"against pure Ta": {"r²SCAN": -1.54, "PBEsol": -1.26, "RPBE": -1.32, "optB86b-vdW": -1.34}, "Ta-rich": {"r²SCAN": -1.54, "PBEsol": -1.26, "RPBE": -1.32, "optB86b-vdW": -1.34}, "N-rich (where Ta vacancies cost nothing)": {"r²SCAN": -3.5, "PBEsol": -4.1, "RPBE": -3.09, "optB86b-vdW": -3.9}}, "agreement": "r²SCAN, PBEsol, RPBE and optB86b-vdW put its value against pure Ta from -1.54 to -1.26 eV, a spread of 18% of r²SCAN's value.", "in r²SCAN": {"guest's nearest atoms' distances, Å": {"N": [2.02, 2.15, 2.15, 2.15, 2.19, 2.22]}, "guest's Bader charge, e": 1.81, "guest's Bader volume, Å³": 8.0, "guest's moment, μB": 0.0, "relaxation volume, Å³": -1.7, "those distances in the perfect crystal, Å": {"N": [2.07, 2.14, 2.14, 2.17, 2.2, 2.21]}, "guest's distance from the site, Å": 0.03, "largest move of a host atom, Å": 0.07, "strain energy of the fixed cell, eV": 0.0, "atoms around the guest (x y z from it, Å)": "N 0.70 1.90 0.00; N 0.05 -0.21 2.14; N -2.06 0.61 0.00; N 0.06 -0.21 -2.14; N 2.01 -0.87 0.00; N -0.61 -2.13 0.00; Ta 2.63 1.21 0.00; Ta -1.21 2.63 -0.01; Ta -2.00 0.42 2.09; Ta -2.00 0.42 -2.10; Ta 2.15 -0.78 2.07; Ta 2.15 -0.77 -2.08; Ta -0.77 -2.23 2.06; Ta -0.77 -2.24 -2.07; Ta 1.42 -3.00 0.00"}}, "added, as an interstitial": {"solution energy, eV": {"r²SCAN": -1.13, "PBEsol": -1.47, "RPBE": -0.75, "optB86b-vdW": -1.37}, "agreement": "r²SCAN, PBEsol, RPBE and optB86b-vdW put it from -1.47 to -0.75 eV, a spread of 64% of r²SCAN's value.", "in r²SCAN": {"form": "The guest lies off the sites, 2.13 Å from the nearest.", "guest's nearest atoms' distances, Å": {"N": [2.15, 2.15, 2.15, 2.15, 2.2, 2.2]}, "guest's Bader charge, e": 1.68, "guest's Bader volume, Å³": 8.1, "guest's moment, μB": 0.0, "relaxation volume, Å³": 4.8, "atoms around the guest (x y z from it, Å)": "N -2.06 0.62 0.00; N 0.62 2.06 0.00; N -0.62 -2.06 0.00; N 2.06 -0.62 0.00; N 0.00 0.00 2.20; N 0.00 0.00 -2.20; Ta 0.76 1.95 2.19; Ta -1.95 0.76 -2.19; Ta 1.95 -0.76 -2.19; Ta -0.76 -1.95 -2.20; Ta -1.95 0.76 2.20; Ta -0.76 -1.95 2.20; Ta 0.76 1.95 -2.20; Ta 1.95 -0.76 2.20; Ta -1.55 2.80 0.00; Ta -2.80 -1.55 0.00; Ta 2.80 1.55 0.00; Ta 1.55 -2.80 0.00", "strain energy of the fixed cell, eV": 0.01}}}, "compared": {"Ta-rich": {"lowest of these sites": {"r²SCAN": "Ta site", "PBEsol": "interstitial", "RPBE": "Ta site", "optB86b-vdW": "interstitial"}, "each route's highest saddle over the guest on its lowest site, eV": {"as an interstitial": {"r²SCAN": 5.59, "PBEsol": 5.43, "RPBE": 5.47, "optB86b-vdW": 5.23}}}, "N-rich (where Ta vacancies cost nothing)": {"lowest of these sites": {"r²SCAN": "Ta site", "PBEsol": "Ta site", "RPBE": "Ta site", "optB86b-vdW": "Ta site"}, "each route's highest saddle over the guest on its lowest site, eV": {"as an interstitial": {"r²SCAN": 7.55, "PBEsol": 8.06, "RPBE": 7.23, "optB86b-vdW": 7.76}}}}, "run_times": ["r²SCAN relaxation of the perfect supercell, in our DFT code (135 atoms): 188 s on 16 vCPUs (AMD EPYC).", "r²SCAN single points at the full cutoff, on the fine mesh with a search for lower electronic states, and on the coarse mesh, in our DFT code, 2 runs (135 atoms): 647 to 1,035 s each on 16 vCPUs (AMD EPYC).", "single points in PBEsol, RPBE, optB86b-vdW, in our DFT code, 2 runs (135 atoms): 196 to 294 s each on 8 vCPUs (AMD EPYC).", "relaxations of a reference crystal or molecule in each functional, in our DFT code, 8 runs (1 to 9 atoms): 5 to 170 s each on 8 vCPUs (AMD EPYC).", "a search for single sites' forms with the learned potential PET-MAD-S 1.6, which only proposes structures (135 atoms): 98 s on 4 vCPUs (AMD EPYC).", "r²SCAN relaxations of one site, in our DFT code (135 atoms): 675 s on 8 vCPUs (Intel Xeon).", "a search for forms and paths with the learned potential PET-MAD-S 1.6, which only proposes structures, 2 runs (136 atoms): 2,149 to 3,485 s each on 8 vCPUs (AMD EPYC).", "a stretch of the search for the lowest path, which is many r²SCAN relaxations and elastic bands, in our DFT code, 18 runs (136 atoms): 7 to 7,533 s each on 16 vCPUs (AMD EPYC, Intel Xeon).", "a search for forms and paths with the learned potential PET-OMat-S 1.0, which only proposes structures (136 atoms): 3,097 s on 8 vCPUs (AMD EPYC).", "a stretch of the search for the lowest path, which is many r²SCAN relaxations and elastic bands, in our DFT code (136 atoms): 935 s on one H100.", "r²SCAN single points at the full cutoff, on the fine mesh with a search for lower electronic states, and on the coarse mesh, in our DFT code, 4 runs (136 atoms): 48 to 78 s each on one H100.", "single points in PBEsol, RPBE, optB86b-vdW, in our DFT code (136 atoms): 65 s on one H100.", "single points in HSE06, in our DFT code (136 atoms): 72 s on one H100."]}